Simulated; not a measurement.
{"series": "Thermal ALD from CoH(PF3)4 and Si2H6", "what_changes": "the film or its face", "about": "These values are gathered from the members' own records, and the series may have further members that aren't given here. A pair of members is compared in the methods that have both. The methods disagree on it if two put it in opposite orders, each by more than any stated margin, and it's otherwise too close to tell if one is within that margin. Signs are counted likewise. A percentage is null where the mean size is within the margin. Agreement between methods doesn't show that they're right.", "quantities": [{"quantity": "the lowest temperature at which the film grows, limited or not, in K", "methods_and_checks": ["Our own mean-field simulations of thermal ALD on one face of the film, every 25 °C from 50 to 650 °C, with rate constants from plane-wave DFT: rev-vdW-DF2's structures and vibrations, and each functional's single points. Doses are 10 Pa of the precursor for 2 s and 100 Pa of each co-reactant for 10 s. optB88-vdW is close kin to rev-vdW-DF2, and RPBE has no dispersion, which can give a molecule a false barrier to landing. The model has only the film's own surface and buries free carbon only where a quantity says so, so it can miss the decomposition that ends a real window. It assumes that by-products never return, so that an uphill cycle can run, that a dose of Si or B limits itself, and that just one layer of a compound film can react in a cycle, and mixes freely. It also assumes that H and a co-reactant's own species don't crowd the precursor's, though in DFT's layers they do. Many windows rest on that, so a note gives rev-vdW-DF2's value with shared crowding where it differs. Each cycle has its own list of steps, whose choice can change a carbon-bearing precursor's growth hundreds of times, and decide whether there is any. A full layer can jam, since a step's products need their whole size in it, which can give a false lack of growth. Growth can be very sensitive to those sizes: making one residue 7% smaller cut one cycle's a hundredfold, and giving fragments that differ only in H their own sizes, in place of one, moved some onsets by over 200 K, in several functionals alike. Growth counts as the film's where it's near its composition, the precursor doesn't go on depositing with its residues, and no one foreign solid stays favoured, with over one atom a nm² of its foreign elements on the face, through all the doses (in unlimited growth, the precursor's) of the last cycle, or of most of the last ones where they swing. One usually is after some dose, so a real film may be impure. Growth doesn't count as self-limited where a longer dose of the precursor, or of a co-reactant with Al or Zn, was found to raise the deposit steeply, to several layers. All four functionals put every checked deposition from a halide, a carbonyl or RuO4 too far uphill, by about half of its enthalpy's mean size, so a lack of growth, or etching, may be false even where they agree. This model missed our pass mark against published processes (70% of each outcome right, and temperatures within 50 K, better than guessing their median and 75% in order). So did an earlier version, whose cases guided its changes. It ran at its own doses, on flat faces, and is fitted to no case, but wasn't built blind to any. Growth counted, self-limited or not, at any temperature that the paper tried, unless one foreign solid stayed favoured. The figures are rev-vdW-DF2's. Its new cases are too few for a pass. Of 6 processes that grew the metal, it grew it in 3, but all of those are just old cases with one more dose. In 6 that grew an oxide or a nitride, it grew no metal, but nothing else either. For 7 precursors, its temperatures of decomposition were a mean 219 K from the published ones (42% of the absolute temperature; +162 K with its sign), or 120 K (23%; +40 K) if their carbon can become graphite, against 85 K for guessing their median. Many of the published ones are only upper bounds, and one is disputed. On the old cases, which are no test of the changes, it grew the metal in 19 of the 24 that did (RPBE in 4, and rev-vdW-DF2 in 2 if every adsorbate crowds every other), and wrongly in 3 of the 11 that didn't. It was off by 78 K (16%; +58 K) in 18 lowest reported temperatures of growth, against 47 K for guessing, and by 267 K (50%; +255 K) in 8 of decomposition, or 126 K (24%; +37 K) with graphite, against 86 K. Temperatures outside 50 to 650 °C count as those ends, and without graphite 9 of the 15 precursors didn't decompose below 650 °C. Most of the processes that grew the metal burn the ligands of Ru, Rh or Ir, and none confirms the model's growth from a chloride, or of a silicide or an aluminide. The model also missed our pass mark on published processes for Co, Cu, Ni, Pt, W and four nitrides, with no silicide or aluminide among them. They were listed beforehand, but the model was then changed after runs on closely related cycles, and a few weren't calculated. In rev-vdW-DF2 it grew the metal in 13 of 15 that did (7 if every adsorbate crowds every other, and 4 in RPBE), though two of those were only a Cu precursor's own decomposition. The count stayed at 13 until more of nitrogen's steps were added, which made it 14, but that came after these results had been seen, so the gain is no test. It grew the metal in just 2 of 12 more that had been set aside as poorer tests. It grew a conducting nitride in 2 of 10 that did, and only from 450 °C. Of 28 that gave an oxide, another nitride or nothing, it wrongly grew the conductor in 11 (4 with that crowding), and nothing in 14. With O₂ or O₃ as the only co-reactant, all 12 processes of Co, Cu, Ni and W really gave oxides, but it gave the metal in 7. It was off by a mean 122 K (23% of the absolute temperature; +89 K with its sign) in 11 lowest reported temperatures of growth, most of all on the nitrides, against 79 K for guessing their median. In 11 temperatures of decomposition, many only bounds and none on Cu or Ni, it was off by 264 K (51%; +264 K), or 135 K (26%; +84 K) with graphite, against 66 K. Those figures count as 650 °C the 2 that didn't grow below that, and the 7 that didn't decompose (1 with graphite)."], "members": [{"member": "CoSi(100)", "note": "None up to 923 K in rev-vdW-DF2, r²SCAN+rVV10, optB88-vdW and RPBE. Any metal from the precursor by itself grows at this compound face's rates, though it would soon cover the face, so such growth may be false."}, {"member": "CoSi₂(110)", "note": "None up to 923 K in rev-vdW-DF2, r²SCAN+rVV10 and RPBE. Any metal from the precursor by itself grows at this compound face's rates, though it would soon cover the face, so such growth may be false. ", "optB88-vdW": 823.0}, {"member": "CoSi₂(111)", "note": "None up to 923 K in r²SCAN+rVV10 and RPBE. With shared crowding, none. Any metal from the precursor by itself grows at this compound face's rates, though it would soon cover the face, so such growth may be false. Growth counts as self-limited at 425 to 600 °C in optB88-vdW, though it's unlimited at a lower temperature. Only thresholds tell the two apart, so it may still rise in step with the dose.", "rev-vdW-DF2": 798.0, "optB88-vdW": 573.0}]}, {"quantity": "the lowest temperature at which the precursor by itself goes on depositing its metal, or a carbide, nitride, oxide or phosphide of it, in K", "methods_and_checks": ["Our own mean-field simulations of thermal ALD on one face of the film, every 25 °C from 50 to 650 °C, with rate constants from plane-wave DFT: rev-vdW-DF2's structures and vibrations, and each functional's single points. Doses are 10 Pa of the precursor for 2 s and 100 Pa of each co-reactant for 10 s. optB88-vdW is close kin to rev-vdW-DF2, and RPBE has no dispersion, which can give a molecule a false barrier to landing. The model has only the film's own surface and buries free carbon only where a quantity says so, so it can miss the decomposition that ends a real window. It assumes that by-products never return, so that an uphill cycle can run, that a dose of Si or B limits itself, and that just one layer of a compound film can react in a cycle, and mixes freely. It also assumes that H and a co-reactant's own species don't crowd the precursor's, though in DFT's layers they do. Many windows rest on that, so a note gives rev-vdW-DF2's value with shared crowding where it differs. Each cycle has its own list of steps, whose choice can change a carbon-bearing precursor's growth hundreds of times, and decide whether there is any. A full layer can jam, since a step's products need their whole size in it, which can give a false lack of growth. Growth can be very sensitive to those sizes: making one residue 7% smaller cut one cycle's a hundredfold, and giving fragments that differ only in H their own sizes, in place of one, moved some onsets by over 200 K, in several functionals alike. Growth counts as the film's where it's near its composition, the precursor doesn't go on depositing with its residues, and no one foreign solid stays favoured, with over one atom a nm² of its foreign elements on the face, through all the doses (in unlimited growth, the precursor's) of the last cycle, or of most of the last ones where they swing. One usually is after some dose, so a real film may be impure. Growth doesn't count as self-limited where a longer dose of the precursor, or of a co-reactant with Al or Zn, was found to raise the deposit steeply, to several layers. All four functionals put every checked deposition from a halide, a carbonyl or RuO4 too far uphill, by about half of its enthalpy's mean size, so a lack of growth, or etching, may be false even where they agree. This model missed our pass mark against published processes (70% of each outcome right, and temperatures within 50 K, better than guessing their median and 75% in order). So did an earlier version, whose cases guided its changes. It ran at its own doses, on flat faces, and is fitted to no case, but wasn't built blind to any. Growth counted, self-limited or not, at any temperature that the paper tried, unless one foreign solid stayed favoured. The figures are rev-vdW-DF2's. Its new cases are too few for a pass. Of 6 processes that grew the metal, it grew it in 3, but all of those are just old cases with one more dose. In 6 that grew an oxide or a nitride, it grew no metal, but nothing else either. For 7 precursors, its temperatures of decomposition were a mean 219 K from the published ones (42% of the absolute temperature; +162 K with its sign), or 120 K (23%; +40 K) if their carbon can become graphite, against 85 K for guessing their median. Many of the published ones are only upper bounds, and one is disputed. On the old cases, which are no test of the changes, it grew the metal in 19 of the 24 that did (RPBE in 4, and rev-vdW-DF2 in 2 if every adsorbate crowds every other), and wrongly in 3 of the 11 that didn't. It was off by 78 K (16%; +58 K) in 18 lowest reported temperatures of growth, against 47 K for guessing, and by 267 K (50%; +255 K) in 8 of decomposition, or 126 K (24%; +37 K) with graphite, against 86 K. Temperatures outside 50 to 650 °C count as those ends, and without graphite 9 of the 15 precursors didn't decompose below 650 °C. Most of the processes that grew the metal burn the ligands of Ru, Rh or Ir, and none confirms the model's growth from a chloride, or of a silicide or an aluminide. The model also missed our pass mark on published processes for Co, Cu, Ni, Pt, W and four nitrides, with no silicide or aluminide among them. They were listed beforehand, but the model was then changed after runs on closely related cycles, and a few weren't calculated. In rev-vdW-DF2 it grew the metal in 13 of 15 that did (7 if every adsorbate crowds every other, and 4 in RPBE), though two of those were only a Cu precursor's own decomposition. The count stayed at 13 until more of nitrogen's steps were added, which made it 14, but that came after these results had been seen, so the gain is no test. It grew the metal in just 2 of 12 more that had been set aside as poorer tests. It grew a conducting nitride in 2 of 10 that did, and only from 450 °C. Of 28 that gave an oxide, another nitride or nothing, it wrongly grew the conductor in 11 (4 with that crowding), and nothing in 14. With O₂ or O₃ as the only co-reactant, all 12 processes of Co, Cu, Ni and W really gave oxides, but it gave the metal in 7. It was off by a mean 122 K (23% of the absolute temperature; +89 K with its sign) in 11 lowest reported temperatures of growth, most of all on the nitrides, against 79 K for guessing their median. In 11 temperatures of decomposition, many only bounds and none on Cu or Ni, it was off by 264 K (51%; +264 K), or 135 K (26%; +84 K) with graphite, against 66 K. Those figures count as 650 °C the 2 that didn't grow below that, and the 7 that didn't decompose (1 with graphite)."], "members": [{"member": "CoSi(100)", "note": "None up to 923 K in RPBE. With shared crowding, 873 K. Any metal from the precursor by itself grows at this compound face's rates, though it would soon cover the face, so such growth may be false.", "rev-vdW-DF2": 823.0, "r²SCAN+rVV10": 798.0, "optB88-vdW": 748.0}, {"member": "CoSi₂(110)", "note": "None up to 923 K in rev-vdW-DF2, r²SCAN+rVV10 and RPBE. Any metal from the precursor by itself grows at this compound face's rates, though it would soon cover the face, so such growth may be false. ", "optB88-vdW": 923.0}, {"member": "CoSi₂(111)", "note": "None up to 923 K in r²SCAN+rVV10 and RPBE. With shared crowding, none. Any metal from the precursor by itself grows at this compound face's rates, though it would soon cover the face, so such growth may be false.", "rev-vdW-DF2": 873.0, "optB88-vdW": 598.0}], "agreement": {"margin": 25.0, "all methods": {"on_each_member's_sign": {"agree": 2, "disagree": 0}, "on_each_pair's_order": {"agree": 0, "disagree": 1}}, "rev-vdW-DF2 against optB88-vdW": {"on_each_member's_sign": {"agree": 2, "disagree": 0}, "on_each_pair's_order": {"agree": 0, "disagree": 1}, "mean_difference": 175.0, "mean_absolute_difference_as_percent_of_the_mean_size": 26.0, "mean_absolute_difference_in_changes_between_members_as_percent_of_their_mean_size": 133.3}}}, {"quantity": "the width of the film's window of self-limited growth up to 400 °C, in K (25 for each temperature in it)", "methods_and_checks": ["Our own mean-field simulations of thermal ALD on one face of the film, every 25 °C from 50 to 650 °C, with rate constants from plane-wave DFT: rev-vdW-DF2's structures and vibrations, and each functional's single points. Doses are 10 Pa of the precursor for 2 s and 100 Pa of each co-reactant for 10 s. optB88-vdW is close kin to rev-vdW-DF2, and RPBE has no dispersion, which can give a molecule a false barrier to landing. The model has only the film's own surface and buries free carbon only where a quantity says so, so it can miss the decomposition that ends a real window. It assumes that by-products never return, so that an uphill cycle can run, that a dose of Si or B limits itself, and that just one layer of a compound film can react in a cycle, and mixes freely. It also assumes that H and a co-reactant's own species don't crowd the precursor's, though in DFT's layers they do. Many windows rest on that, so a note gives rev-vdW-DF2's value with shared crowding where it differs. Each cycle has its own list of steps, whose choice can change a carbon-bearing precursor's growth hundreds of times, and decide whether there is any. A full layer can jam, since a step's products need their whole size in it, which can give a false lack of growth. Growth can be very sensitive to those sizes: making one residue 7% smaller cut one cycle's a hundredfold, and giving fragments that differ only in H their own sizes, in place of one, moved some onsets by over 200 K, in several functionals alike. Growth counts as the film's where it's near its composition, the precursor doesn't go on depositing with its residues, and no one foreign solid stays favoured, with over one atom a nm² of its foreign elements on the face, through all the doses (in unlimited growth, the precursor's) of the last cycle, or of most of the last ones where they swing. One usually is after some dose, so a real film may be impure. Growth doesn't count as self-limited where a longer dose of the precursor, or of a co-reactant with Al or Zn, was found to raise the deposit steeply, to several layers. All four functionals put every checked deposition from a halide, a carbonyl or RuO4 too far uphill, by about half of its enthalpy's mean size, so a lack of growth, or etching, may be false even where they agree. This model missed our pass mark against published processes (70% of each outcome right, and temperatures within 50 K, better than guessing their median and 75% in order). So did an earlier version, whose cases guided its changes. It ran at its own doses, on flat faces, and is fitted to no case, but wasn't built blind to any. Growth counted, self-limited or not, at any temperature that the paper tried, unless one foreign solid stayed favoured. The figures are rev-vdW-DF2's. Its new cases are too few for a pass. Of 6 processes that grew the metal, it grew it in 3, but all of those are just old cases with one more dose. In 6 that grew an oxide or a nitride, it grew no metal, but nothing else either. For 7 precursors, its temperatures of decomposition were a mean 219 K from the published ones (42% of the absolute temperature; +162 K with its sign), or 120 K (23%; +40 K) if their carbon can become graphite, against 85 K for guessing their median. Many of the published ones are only upper bounds, and one is disputed. On the old cases, which are no test of the changes, it grew the metal in 19 of the 24 that did (RPBE in 4, and rev-vdW-DF2 in 2 if every adsorbate crowds every other), and wrongly in 3 of the 11 that didn't. It was off by 78 K (16%; +58 K) in 18 lowest reported temperatures of growth, against 47 K for guessing, and by 267 K (50%; +255 K) in 8 of decomposition, or 126 K (24%; +37 K) with graphite, against 86 K. Temperatures outside 50 to 650 °C count as those ends, and without graphite 9 of the 15 precursors didn't decompose below 650 °C. Most of the processes that grew the metal burn the ligands of Ru, Rh or Ir, and none confirms the model's growth from a chloride, or of a silicide or an aluminide. The model also missed our pass mark on published processes for Co, Cu, Ni, Pt, W and four nitrides, with no silicide or aluminide among them. They were listed beforehand, but the model was then changed after runs on closely related cycles, and a few weren't calculated. In rev-vdW-DF2 it grew the metal in 13 of 15 that did (7 if every adsorbate crowds every other, and 4 in RPBE), though two of those were only a Cu precursor's own decomposition. The count stayed at 13 until more of nitrogen's steps were added, which made it 14, but that came after these results had been seen, so the gain is no test. It grew the metal in just 2 of 12 more that had been set aside as poorer tests. It grew a conducting nitride in 2 of 10 that did, and only from 450 °C. Of 28 that gave an oxide, another nitride or nothing, it wrongly grew the conductor in 11 (4 with that crowding), and nothing in 14. With O₂ or O₃ as the only co-reactant, all 12 processes of Co, Cu, Ni and W really gave oxides, but it gave the metal in 7. It was off by a mean 122 K (23% of the absolute temperature; +89 K with its sign) in 11 lowest reported temperatures of growth, most of all on the nitrides, against 79 K for guessing their median. In 11 temperatures of decomposition, many only bounds and none on Cu or Ni, it was off by 264 K (51%; +264 K), or 135 K (26%; +84 K) with graphite, against 66 K. Those figures count as 650 °C the 2 that didn't grow below that, and the 7 that didn't decompose (1 with graphite)."], "members": [{"member": "CoSi(100)", "note": "Any metal from the precursor by itself grows at this compound face's rates, though it would soon cover the face, so such growth may be false.", "rev-vdW-DF2": 0.0, "r²SCAN+rVV10": 0.0, "optB88-vdW": 0.0, "RPBE": 0.0}, {"member": "CoSi₂(110)", "note": "Any metal from the precursor by itself grows at this compound face's rates, though it would soon cover the face, so such growth may be false. ", "rev-vdW-DF2": 0.0, "r²SCAN+rVV10": 0.0, "optB88-vdW": 0.0, "RPBE": 0.0}, {"member": "CoSi₂(111)", "note": "Any metal from the precursor by itself grows at this compound face's rates, though it would soon cover the face, so such growth may be false. Growth counts as self-limited at 425 to 600 °C in optB88-vdW, though it's unlimited at a lower temperature. Only thresholds tell the two apart, so it may still rise in step with the dose.", "rev-vdW-DF2": 0.0, "r²SCAN+rVV10": 0.0, "optB88-vdW": 0.0, "RPBE": 0.0}], "agreement": {"margin": 25.0, "all methods but RPBE": {"on_each_member's_sign": {"agree": 0, "disagree": 0, "too_close_to_tell": 3}, "on_each_pair's_order": {"agree": 0, "disagree": 0, "too_close_to_tell": 3}}, "all methods": {"on_each_member's_sign": {"agree": 0, "disagree": 0, "too_close_to_tell": 3}, "on_each_pair's_order": {"agree": 0, "disagree": 0, "too_close_to_tell": 3}}, "r²SCAN+rVV10 against rev-vdW-DF2": {"on_each_member's_sign": {"agree": 0, "disagree": 0, "too_close_to_tell": 3}, "on_each_pair's_order": {"agree": 0, "disagree": 0, "too_close_to_tell": 3}, "mean_difference": 0.0, "mean_absolute_difference_as_percent_of_the_mean_size": null, "mean_absolute_difference_in_changes_between_members_as_percent_of_their_mean_size": null}, "optB88-vdW against rev-vdW-DF2": {"on_each_member's_sign": {"agree": 0, "disagree": 0, "too_close_to_tell": 3}, "on_each_pair's_order": {"agree": 0, "disagree": 0, "too_close_to_tell": 3}, "mean_difference": 0.0, "mean_absolute_difference_as_percent_of_the_mean_size": null, "mean_absolute_difference_in_changes_between_members_as_percent_of_their_mean_size": null}, "RPBE against rev-vdW-DF2": {"on_each_member's_sign": {"agree": 0, "disagree": 0, "too_close_to_tell": 3}, "on_each_pair's_order": {"agree": 0, "disagree": 0, "too_close_to_tell": 3}, "mean_difference": 0.0, "mean_absolute_difference_as_percent_of_the_mean_size": null, "mean_absolute_difference_in_changes_between_members_as_percent_of_their_mean_size": null}}}]}